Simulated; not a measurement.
{"material": "P4/mmm TiAl(101) on P2₁/c Mg₃P₂O₈(011)", "family": "metals on semiconductors and insulators", "design": {"substrate": "Mg3P2O8", "film": "TiAl", "fit": 1}, "method": "One abrupt interface between two stoichiometric slabs in vacuum, at 0 K, with the film strained to the substrate. Indices are on the axes of each space group's standard setting. Each crystal was relaxed beforehand in r²SCAN+rVV10 in VASP. The learned potential PET-MAD ranked its faces and endings, and with D3 chose the arrangement, and but for magnetic metals and some other magnets set the film's thinning and inner displacements and each slab's far face, which DFT holds as they are. r²SCAN+rVV10 in our DFT code (PAW, 480 eV, dipole correction) relaxed up to 6 Å on each side of the interface, and the same atoms of each slab alone, for up to three pairs of endings. The values are those of the pair with the highest work of separation less the cost of its two cuts, which is the potential's less what the bare slabs gain in DFT. Band edges are those of the unstrained bulk crystals in HSE06, plus any spin–orbit shift from r²SCAN in VASP, lined up by the atoms' potentials in each slab's middle, and followed to the interface along any field there.", "check_against_measurements": {"summary": "The barriers were compared with published measurements on 249 pairs, whatever face was measured and with a pair's two barriers related by its measured gap, and were 0.45 eV off for electrons and 0.53 for holes (root mean square), with the largest misses on wide gaps. Their differences between two substrates under one metal beat predicting none, though for electrons only narrowly without the gaps of over 5 eV, but those between two metals on one substrate didn't: they were 0.44 eV off against 0.38, though 70% of those measured at 0.2 eV or more had the right sign. The works were compared with those of 62 pairs, mostly from liquid drops on ceramics or glass and then raised by 28% (the median by which the solid metals' calculated surface energies exceed their liquids' measured surface tensions), and were 0.76 J/m² too high on average, most of all on nitrides, SiC and diamond, and their differences were worse than predicting none (1.04 against 0.54 J/m²). The dipole is unchecked. Where two metals' barriers were calculated to differ by 0.65 eV or more, the measured difference was typically a third of that, so a ranking of metals is the calculation's, and may not hold in real contacts. The 25 electron barriers that were calculated at 0.6 eV or less, with 1.5 eV or more for holes, were 0.5 eV too low on average. About a fifth of the library was added after this comparison: most of its magnets, ordered alloys and semimetals, every crystal of over 24 atoms, and those with Pr, Nd or a noble gas. Eleven electron barriers with those metals, seven of them Cr's, were then 0.77 eV off, or 0.43 without Cr on BN, which was 2.2 eV too low. Three more were stopped unfinished.", "properties": {"electron barrier": {"bar": "missed, with an error in a change of substrate of 0.63 eV, against a bar of 0.40 and 1.31 for predicting no change", "least_change_taken_as_resolved": "0.65 eV"}, "hole barrier": {"bar": "missed, with an error in a change of substrate of 0.80 eV, against a bar of 0.40 and 1.71 for predicting no change", "least_change_taken_as_resolved": "0.8 eV"}}, "failed": {"a barrier's change between two metals on one substrate": "an error of 0.44 eV, against a bar of 0.40 and 0.38 for predicting no change", "work of separation": "an error in a change of 1.04 J/m², against a bar of 0.45 and 0.54 for predicting no change"}}, "known_limit": "Against measurements of liquid metals on crystals with a gap, this method's works of separation did worse than predicting no change. They are those of ideal, clean faces, and can be many times the measured ones, above all on diamond, SiC and nitrides.", "warnings": ["Only those faces of Mg₃P₂O₈ that have small cells were tried, so it may have one of lower energy.", "Nothing tests how far the two crystals would react in time, or whether this interface could be grown. Other faces, endings or oxygen contents can give very different values."], "substrate": {"formula": "Mg3P2O8", "space_group": "P2_1/c", "lattice_lengths_A": [5.07, 8.137, 8.786], "face": "(011)", "cells_in_the_ending": 1, "outer_planes_before_relaxing": "O, MgO at 1.0 Å, P at 1.3 Å, O₂ at 1.8 Å", "on_the_relaxed_bare_face": "each element's outermost atom lies at a depth of 0.0 Å for O, 0.9 Å for Mg and 1.2 Å for P", "hse06_gap_eV": 7.24, "r2scan_rvv10_gap_without_spin_orbit_coupling_eV": 5.93, "spin_orbit_coupling_included": false, "bare_ionisation_energy_eV": 9.14, "bare_electron_affinity_eV": 1.9}, "film": {"formula": "TiAl", "space_group": "P4/mmm", "lattice_lengths_A": [2.806, 2.806, 4.061], "face": "(101)", "cells_in_the_ending": 1, "outer_planes_before_relaxing": "TiAl, TiAl at 2.3 Å", "on_the_relaxed_bare_face": "each element's outermost atom lies at a depth of 0.0 Å for Al and 0.1 Å for Ti", "note": "The lattice lengths are the unstrained crystal's, and the bare levels the strained film's.", "bare_work_function_eV": 4.34}, "fit": "4 cells of TiAl(101) on 1 of Mg₃P₂O₈(011), with [10-1] along [100], in 56.2 Å² and 144 atoms; the film is strained by +3.8% and −2.3% in the plane and +0.0% along its normal", "values": {"electron_barrier_eV": 2.49, "hole_barrier_eV": 4.75, "work_of_separation_J_per_m2": 0.86, "shortest_distance_across_A": 1.96, "interface_dipole_eV": -0.05}, "standard_errors": {}, "definitions": {"electron_barrier_eV": "The substrate's conduction edge less the Fermi level.", "hole_barrier_eV": "The Fermi level less the substrate's valence edge.", "work_of_separation_J_per_m2": "The energy to part the interface into two relaxed slabs, with the film still strained.", "shortest_distance_across_A": "The shortest distance between an atom of the substrate and one of the film.", "interface_dipole_eV": "How far joining raises the film's levels against the substrate's, from where a common vacuum level puts them."}, "search": ["the learned potential PET-MAD, with D3's dispersion, relaxed 32 placings, and has a work of separation of 0.88 J/m² for this one", "Mg₃P₂O₈ ends, before relaxing and in one cell of its face, in O, MgO at 1.0 Å, P at 1.3 Å, O₂ at 1.8 Å", "TiAl ends, before relaxing and in one cell of its face, in TiAl, TiAl at 2.3 Å", "TiAl's (101) is (111) on the fcc-like axes that are often used for it"], "other_endings": [], "bonding": "shortest distance across 1.96 Å (Ti–O, the film's atom first); contacts within 1.17 times their covalent radii and 0.7 Å of both atoms' shortest: Ti–O 3.6 per nm² at 1.96–2.14 Å, Al–Mg 1.8 per nm² at 2.87 Å", "structure": {"cell_A": [[5.07, 0.0, 0.0], [-0.521, 11.078, 0.0], [0.0, 0.0, 48.0]], "symbols": "O Mg O P O O Mg O O O O P Mg Mg P O O O O Mg O O O P O Mg Mg O P O O O Mg O O O O P Mg Mg P O O O O Mg O O O P O Mg Mg O P O O O Mg O O O O P Mg Mg P O O O O Mg O O O P O Mg Mg O P O O O Mg O O O O P Mg Mg P O O O O Mg O O P O Mg O Ti Al Ti Al Ti Al Ti Al Ti Al Ti Al Ti Al Ti Al Ti Al Ti Al Ti Al Ti Al Ti Al Ti Al Ti Al Ti Al Ti Al Ti Al Ti Al Ti Al", "substrate_atoms": 104, "positions_from_the_learned_potential_A": [[1.07, 3.24, 6.91], [4.54, 2.6, 7.83], [1.57, 5.57, 7.86], [1.59, 4.06, 8.09], [3.04, 3.65, 8.48], [4.35, 0.88, 8.64], [0.91, 6.88, 9.01], [0.62, 3.67, 9.25], [4.2, 6.22, 9.7], [-0.21, 8.54, 9.7], [2.36, 8.02, 9.73], [4.37, 0.79, 10.16], [4.02, 4.17, 10.26], [1.25, 9.69, 10.42], [3.75, 7.59, 10.22], [0.72, 0.41, 10.65], [2.83, 10.84, 10.71], [3.89, 2.12, 10.83], [2.43, 4.83, 11.38], [2.19, 1.36, 11.59], [3.72, 7.57, 11.76], [-0.02, 4.79, 12.06], [1.09, 9.29, 12.37], [1.41, 4.38, 12.44], [1.44, 2.86, 12.63], [3.58, 5.83, 12.81], [4.47, 8.62, 13.23], [2.08, 0.48, 13.43], [1.58, 10.04, 13.63], [1.91, 5.09, 13.73], [2.99, 9.63, 14.03], [4.35, 6.91, 14.26], [1.31, 1.98, 14.42], [0.55, 9.62, 14.69], [4.71, 1.15, 15.21], [0.16, 3.51, 15.3], [2.79, 2.85, 15.37], [4.37, 6.84, 15.79], [4.03, 10.2, 15.8], [1.75, 4.66, 15.8], [4.2, 2.49, 15.81], [0.72, 6.47, 16.23], [3.35, 5.81, 16.29], [3.87, 8.17, 16.39], [2.43, 10.78, 16.91], [2.19, 7.34, 17.18], [4.23, 2.41, 17.34], [-0.01, 10.77, 17.57], [1.6, 4.23, 17.87], [1.41, 10.36, 17.97], [1.43, 8.84, 18.17], [4.11, 0.71, 18.36], [-0.08, 3.51, 18.75], [2.08, 6.46, 18.95], [2.1, 4.94, 19.15], [1.91, 11.07, 19.25], [3.51, 4.53, 19.55], [4.87, 1.81, 19.78], [1.31, 7.96, 19.94], [1.07, 4.52, 20.21], [4.71, 7.13, 20.73], [0.16, 9.49, 20.83], [2.79, 8.83, 20.89], [4.9, 1.74, 21.31], [4.55, 5.1, 21.32], [1.75, 10.64, 21.32], [4.2, 8.46, 21.33], [1.24, 1.37, 21.75], [3.87, 0.71, 21.81], [4.39, 3.07, 21.91], [2.95, 5.68, 22.43], [2.72, 2.24, 22.7], [4.23, 8.39, 22.86], [0.51, 5.67, 23.09], [1.6, 10.21, 23.39], [1.93, 5.26, 23.49], [1.95, 3.74, 23.69], [4.11, 6.69, 23.88], [-0.06, 9.44, 24.29], [2.58, 1.36, 24.5], [2.1, 10.91, 24.67], [2.42, 6.01, 24.76], [3.52, 10.49, 25.04], [-0.23, 7.74, 25.42], [1.84, 2.89, 25.5], [1.07, 10.46, 25.73], [0.14, 2.12, 26.27], [0.67, 4.48, 26.38], [3.3, 3.83, 26.48], [-0.26, 7.72, 26.97], [5.03, 0.02, 26.73], [2.24, 5.66, 26.7], [4.73, 3.45, 26.93], [1.16, 7.35, 27.48], [3.75, 6.72, 27.49], [4.32, 9.07, 27.52], [3.39, 0.52, 27.74], [2.66, 8.27, 28.48], [4.78, 3.37, 28.44], [0.93, 0.45, 28.47], [2.39, 0.26, 28.85], [2.09, 9.93, 29.49], [4.69, 1.69, 29.33], [2.76, 1.36, 29.89], [1.18, 4.37, 40.98], [3.68, 5.73, 41.09], [2.8, 4.29, 38.71], [0.2, 5.68, 38.74], [4.41, 4.24, 36.43], [1.81, 5.62, 36.43], [0.95, 4.2, 34.16], [3.41, 5.57, 34.12], [2.51, 4.14, 31.9], [-0.08, 5.5, 31.76], [1.05, 7.14, 40.98], [3.55, 8.5, 41.09], [2.67, 7.06, 38.71], [0.07, 8.45, 38.74], [4.28, 7.01, 36.43], [1.68, 8.39, 36.43], [0.81, 6.96, 34.13], [3.3, 8.35, 34.07], [2.4, 6.87, 31.87], [-0.22, 8.26, 31.71], [0.92, 9.91, 40.98], [3.94, 0.19, 41.09], [2.54, 9.82, 38.71], [0.46, 0.14, 38.74], [4.15, 9.78, 36.43], [2.07, 0.08, 36.43], [0.72, 9.71, 34.11], [3.67, 0.01, 34.11], [2.26, 9.6, 31.6], [-0.35, 11.05, 31.93], [1.31, 1.61, 40.98], [3.81, 2.96, 41.09], [2.93, 1.52, 38.71], [0.33, 2.91, 38.74], [4.54, 1.47, 36.43], [1.94, 2.85, 36.43], [1.07, 1.4, 34.21], [3.53, 2.8, 34.15], [2.62, 1.36, 31.85], [0.05, 2.74, 31.98]], "relaxed_positions_A": [[1.07, 3.24, 6.91], [4.54, 2.6, 7.83], [1.57, 5.57, 7.86], [1.59, 4.06, 8.09], [3.04, 3.65, 8.48], [4.35, 0.88, 8.64], [0.91, 6.88, 9.01], [0.62, 3.67, 9.25], [4.2, 6.22, 9.7], [-0.21, 8.54, 9.7], [2.36, 8.02, 9.73], [4.37, 0.79, 10.16], [4.02, 4.17, 10.26], [1.25, 9.69, 10.42], [3.75, 7.59, 10.22], [0.72, 0.41, 10.65], [2.83, 10.84, 10.71], [3.89, 2.12, 10.83], [2.43, 4.83, 11.38], [2.19, 1.36, 11.59], [3.72, 7.57, 11.76], [-0.02, 4.79, 12.06], [1.09, 9.29, 12.37], [1.41, 4.38, 12.44], [1.44, 2.86, 12.63], [3.58, 5.83, 12.81], [4.47, 8.62, 13.23], [2.08, 0.48, 13.43], [1.58, 10.04, 13.63], [1.91, 5.09, 13.73], [2.99, 9.63, 14.03], [4.35, 6.91, 14.26], [1.31, 1.98, 14.42], [0.55, 9.62, 14.69], [4.71, 1.15, 15.21], [0.16, 3.51, 15.3], [2.79, 2.85, 15.37], [4.37, 6.84, 15.79], [4.03, 10.2, 15.8], [1.75, 4.66, 15.8], [4.2, 2.49, 15.81], [0.72, 6.47, 16.23], [3.35, 5.81, 16.29], [3.87, 8.17, 16.39], [2.43, 10.78, 16.91], [2.19, 7.34, 17.18], [4.23, 2.41, 17.34], [-0.01, 10.77, 17.57], [1.6, 4.23, 17.87], [1.41, 10.36, 17.97], [1.43, 8.84, 18.17], [4.11, 0.71, 18.36], [-0.08, 3.51, 18.75], [2.08, 6.46, 18.95], [2.1, 4.94, 19.15], [1.91, 11.07, 19.25], [3.51, 4.53, 19.55], [4.87, 1.81, 19.78], [1.31, 7.96, 19.94], [1.07, 4.52, 20.21], [4.71, 7.13, 20.73], [0.16, 9.49, 20.83], [2.79, 8.83, 20.89], [4.9, 1.74, 21.31], [4.55, 5.1, 21.32], [1.75, 10.64, 21.32], [4.2, 8.46, 21.33], [1.24, 1.37, 21.75], [3.87, 0.71, 21.81], [4.39, 3.07, 21.91], [2.95, 5.68, 22.43], [2.72, 2.24, 22.7], [4.23, 8.39, 22.86], [0.51, 5.67, 23.09], [1.6, 10.21, 23.39], [1.93, 5.26, 23.49], [1.95, 3.74, 23.69], [4.11, 6.69, 23.88], [-0.07, 9.44, 24.32], [2.59, 1.36, 24.49], [2.09, 10.91, 24.67], [2.42, 6.02, 24.75], [3.51, 10.49, 25.04], [-0.25, 7.73, 25.42], [1.85, 2.88, 25.51], [1.05, 10.47, 25.72], [0.13, 2.11, 26.23], [0.68, 4.47, 26.36], [3.3, 3.83, 26.46], [-0.26, 7.71, 26.98], [5.0, 0.02, 26.75], [2.24, 5.66, 26.71], [4.73, 3.45, 26.91], [1.16, 7.37, 27.47], [3.76, 6.71, 27.5], [4.29, 9.06, 27.52], [3.34, 0.55, 27.7], [2.67, 8.24, 28.57], [4.79, 3.35, 28.42], [0.9, 0.47, 28.47], [2.36, 0.28, 28.82], [2.09, 9.96, 29.47], [4.69, 1.73, 29.38], [2.72, 1.37, 29.88], [1.25, 4.43, 41.01], [3.75, 5.78, 41.12], [2.87, 4.34, 38.74], [0.27, 5.74, 38.76], [4.48, 4.29, 36.45], [1.88, 5.68, 36.45], [1.0, 4.24, 34.18], [3.47, 5.61, 34.14], [2.6, 4.15, 31.94], [-0.01, 5.54, 31.76], [1.12, 7.2, 41.01], [3.62, 8.55, 41.12], [2.74, 7.11, 38.74], [0.14, 8.51, 38.76], [4.35, 7.06, 36.45], [1.75, 8.45, 36.45], [0.83, 7.02, 34.13], [3.35, 8.4, 34.09], [2.47, 6.93, 31.93], [-0.16, 8.3, 31.71], [0.99, 9.97, 41.01], [4.01, 0.25, 41.12], [2.61, 9.88, 38.74], [0.53, 0.2, 38.76], [4.22, 9.83, 36.45], [2.14, 0.14, 36.45], [0.78, 9.76, 34.12], [3.75, 0.05, 34.13], [2.34, 9.67, 31.57], [-0.3, 11.09, 31.95], [1.38, 1.66, 41.01], [3.88, 3.02, 41.12], [3.0, 1.57, 38.74], [0.4, 2.97, 38.76], [4.61, 1.52, 36.45], [2.01, 2.91, 36.45], [1.13, 1.44, 34.22], [3.59, 2.83, 34.17], [2.74, 1.37, 31.84], [0.1, 2.79, 32.0]], "largest_force_eV_per_A": 0.039}, "run_times": ["structure search with the learned potential PET-MAD and D3 (144 atoms): 431 s on 16 vCPUs (AMD EPYC).", "r²SCAN+rVV10 potentials and edges of a bulk crystal in our DFT code (26 atoms): 7 s on 16 vCPUs (AMD EPYC).", "HSE06 band edges of a bulk crystal in our DFT code (26 atoms): 28 s on 16 vCPUs (Intel Xeon).", "r²SCAN+rVV10 relaxation of a slab in our DFT code, 3 runs (40 to 144 atoms): 53 to 418 s each on 16 vCPUs (AMD EPYC, Intel Xeon).", "r²SCAN+rVV10 single point of a slab in our DFT code, 3 runs (40 to 144 atoms): 32 to 317 s each on 16 vCPUs (AMD EPYC, Intel Xeon)."]}